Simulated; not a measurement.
{"material": "amorphous Si₄₉La₃₈Al₁₃ oxide", "family": "silicate, aluminate and oxynitride glasses", "design": {"Al": 13, "Mg": 0, "Sr": 0, "La": 38, "Y": 0, "Sc": 0, "Ta": 0, "Ti": 0, "nitrogen": 0}, "nominal_atomic_percent": {"Si": 17.85, "La": 13.84, "Al": 4.74, "O": 63.57}, "method": "One small cell of this glass, which a learned potential quenched from the melt. r²SCAN in the DFT code relaxed the atoms without spin, in a cell whose volume the potential had set, and HSE06 was run on the result. A gap lies between a cell's highest filled and lowest empty levels at Γ, so tail and defect states count. The formation energy is from the elements' crystals and O₂ and N₂ molecules, with no correction. The quench is many orders of magnitude faster than any real melt's, and the glass has no hydrogen or pores, so a deposited film may be denser or lighter. This composition may crystallise or unmix when it is really melted.", "check_against_measurements": "None of these values has been checked against measurements.", "atoms_in_the_cell": {"Al": 4, "La": 12, "O": 52, "Si": 14}, "shows_crystalline_order": false, "formation_energy_ev_per_atom": -3.304, "r2scan_gap_ev": 4.661, "hse06_gap_ev": 5.89, "relaxation": {"converged": true, "steps": 7, "energy_change_ev": -0.099, "largest_force_left_ev_per_angstrom": 0.033}, "structure_from_the_learned_potential": {"cubic_cell_side_angstrom": 10.628, "positions_angstrom": {"Al": [[1.299, 7.658, 3.704], [4.209, 6.13, 4.501], [10.398, 7.123, 1.053], [10.07, 6.25, 8.662]], "La": [[6.462, 5.822, 2.148], [1.187, 4.486, 5.258], [4.215, 9.876, 1.913], [9.896, 3.764, 0.981], [4.608, 2.424, 4.344], [3.131, 3.232, 10.534], [3.644, 7.652, 8.143], [7.066, 6.37, 6.358], [6.637, 3.184, 9.029], [8.33, 0.449, 6.708], [7.976, 10.092, 10.625], [2.189, 0.885, 7.393]], "O": [[6.025, 4.133, 6.943], [5.487, 3.01, 0.676], [8.33, 6.494, 8.482], [9.073, 0.147, 4.449], [2.983, 0.646, 5.309], [6.87, 5.288, 10.31], [0.648, 2.591, 6.862], [4.791, 9.748, 4.621], [9.201, 6.393, 2.112], [7.596, 3.765, 2.141], [7.024, 8.763, 5.916], [10.362, 5.934, 10.373], [6.904, 9.491, 3.304], [0.698, 0.844, 3.17], [7.366, 7.815, 0.116], [1.374, 6.999, 1.935], [0.217, 7.65, 7.951], [2.833, 8.846, 6.367], [4.232, 9.861, 8.348], [2.368, 7.806, 10.378], [2.154, 2.971, 3.942], [2.511, 6.379, 4.328], [6.881, 1.132, 4.81], [3.505, 3.476, 6.218], [10.167, 4.335, 3.421], [3.959, 4.649, 8.609], [3.386, 1.393, 2.478], [5.902, 7.122, 8.519], [5.581, 7.31, 4.26], [0.126, 10.246, 6.783], [8.88, 0.151, 2.19], [1.306, 2.711, 1.432], [10.534, 8.741, 0.369], [8.004, 5.834, 4.313], [4.128, 7.442, 1.74], [6.596, 1.246, 2.367], [10.597, 6.615, 4.482], [4.943, 4.743, 3.709], [6.612, 0.69, 8.517], [1.215, 9.767, 9.013], [2.52, 9.025, 3.741], [7.958, 2.112, 0.211], [4.242, 1.705, 9.016], [10.609, 8.866, 3.242], [4.391, 5.993, 6.314], [5.504, 10.415, 0.005], [2.24, 10.214, 0.785], [10.388, 4.877, 7.605], [8.793, 2.674, 7.892], [3.024, 5.324, 0.63], [0.334, 3.055, 9.499], [9.106, 9.656, 8.616]], "Si": [[10.326, 3.264, 8.018], [5.12, 0.311, 9.126], [3.189, 9.675, 5.054], [6.87, 2.533, 1.377], [1.846, 1.923, 2.75], [7.091, 6.73, 9.574], [9.472, 5.797, 3.633], [10.148, 10.378, 3.233], [2.807, 6.821, 1.079], [7.61, 0.405, 3.49], [6.131, 8.828, 4.591], [4.417, 4.496, 7.081], [1.41, 9.196, 10.546], [10.57, 9.244, 8.024]]}}, "structure_relaxed_by_dft": {"cubic_cell_side_angstrom": 10.628, "positions_angstrom": {"Al": [[1.284, 7.66, 3.708], [4.213, 6.176, 4.48], [10.372, 7.111, 1.053], [10.055, 6.217, 8.668]], "La": [[6.496, 5.816, 2.162], [1.211, 4.488, 5.286], [4.216, 9.871, 1.885], [9.918, 3.74, 1.021], [4.616, 2.464, 4.319], [3.108, 3.255, 10.502], [3.661, 7.646, 8.156], [7.067, 6.411, 6.369], [6.651, 3.185, 9.042], [8.348, 0.494, 6.707], [7.975, 10.101, 10.603], [2.19, 0.822, 7.408]], "O": [[6.022, 4.184, 6.998], [5.495, 3.013, 0.691], [8.303, 6.428, 8.482], [9.071, 0.142, 4.447], [2.995, 0.633, 5.334], [6.844, 5.301, 10.349], [0.674, 2.56, 6.887], [4.78, 9.758, 4.559], [9.212, 6.331, 2.121], [7.586, 3.75, 2.196], [6.982, 8.786, 5.922], [10.338, 5.918, 10.378], [6.933, 9.489, 3.295], [0.719, 0.825, 3.188], [7.43, 7.817, 0.112], [1.352, 7.007, 1.941], [0.167, 7.628, 7.95], [2.859, 8.827, 6.353], [4.198, 9.883, 8.364], [2.315, 7.756, 10.333], [2.17, 2.973, 3.936], [2.513, 6.406, 4.349], [6.882, 1.133, 4.808], [3.54, 3.553, 6.165], [10.173, 4.306, 3.473], [3.866, 4.74, 8.557], [3.386, 1.381, 2.473], [5.899, 7.148, 8.568], [5.6, 7.335, 4.216], [0.106, 10.196, 6.763], [8.898, 0.177, 2.174], [1.314, 2.68, 1.438], [10.511, 8.726, 0.364], [8.02, 5.814, 4.335], [4.092, 7.454, 1.686], [6.596, 1.238, 2.363], [10.601, 6.607, 4.495], [4.946, 4.787, 3.683], [6.618, 0.687, 8.474], [1.17, 9.755, 9.011], [2.496, 9.036, 3.737], [7.97, 2.145, 0.233], [4.277, 1.73, 9.009], [10.582, 8.861, 3.22], [4.443, 6.058, 6.295], [5.534, 10.424, 10.607], [2.242, 10.167, 0.754], [10.422, 4.85, 7.622], [8.84, 2.664, 7.962], [2.943, 5.305, 0.645], [0.432, 3.052, 9.514], [9.071, 9.638, 8.599]], "Si": [[10.379, 3.243, 8.05], [5.135, 0.323, 9.106], [3.193, 9.672, 5.039], [6.871, 2.539, 1.397], [1.853, 1.913, 2.762], [7.093, 6.723, 9.594], [9.486, 5.773, 3.658], [10.141, 10.377, 3.236], [2.759, 6.812, 1.06], [7.616, 0.41, 3.491], [6.128, 8.851, 4.572], [4.424, 4.559, 7.066], [1.388, 9.159, 10.529], [10.536, 9.217, 8.022]]}}, "run_times": ["a learned potential's quench at 7 K/ps in LAMMPS, 4 melts to a run, 4 runs (398 atoms): 3,718 to 3,807 s each on 4 vCPUs (AMD EPYC).", "a learned potential's quench of 6 small cells in LAMMPS (77 atoms): 210 s on 4 vCPUs (AMD EPYC).", "r²SCAN relaxation, 6 runs (77 to 82 atoms): 32 to 75 s each on 16 vCPUs (AMD EPYC, Intel Xeon).", "r²SCAN single point, 6 runs (77 to 82 atoms): 7 to 32 s each on 16 vCPUs (AMD EPYC, Intel Xeon).", "HSE06 single point, 6 runs (77 to 82 atoms): 51 to 130 s each on 16 vCPUs (AMD EPYC, Intel Xeon)."]}